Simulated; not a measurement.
{"what": "One Ar atom of 50 eV hits bare Si(100), with buckled dimers (p(2×2)), after adding 13.5 F per nm², at 75° from the normal, as an ion from a plasma would", "aimed_at": "point 1 of an evenly scattered sequence, travelling at 198° from the x axis", "series": "Other records change one of the energy, the projectile, the angle, the aim and the surface.", "method": "Born–Oppenheimer dynamics on r²SCAN forces from plane-wave PAW DFT in VASP, at a cutoff of 400 eV, with the PAW files Si_GW, H_GW, F_GW_new and Ar_GW, the Γ point, Gaussian smearing of 0.08 eV and no dipole correction. Our script moved the atoms by velocity Verlet, with a varying time step. The slab was relaxed in r²SCAN, to forces of 0.04 eV/Å, and starts at rest, with no thermal or zero-point motion. The Ar arrives as a neutral atom with 50 eV far from the surface, and stands for an ion that has been neutralised on its way in. The atoms at the slab's back are on weak springs, with friction and a mass of at least 16 daltons, so that they take up the shock as a deep solid would. Atoms over 6.1 Å to the side of the first contact have a weaker friction, which takes up what would have spread sideways, unless the projectile has touched them or they're off their sites. Spin-polarised states are tried as atoms come loose. They're also tried every 70 steps while a bond is broken. If a trial's state is lower, and the atom or group that gains the moment is loose, that gets the difference back as motion, having been pulled back by too high a state. Otherwise the difference is lost. Whatever comes clear of the slab is taken out of the cell, and its energy is corrected for the rest of its way by calculating it and the slab apart. The run ends 60 fs after the last atom had 1 eV or was on its way out, or at a limit of time or steps. It goes on for up to 510 fs after the hardest collision while a halogen, or a projectile heavier than He, is driven in and most of the energy is potential, since it may then rebound. If a bond has changed, an atom other than H is over 2 Å from its place, or the slab has gained or lost an atom, it's then relaxed with its back held, which is a sudden quench.", "surface": "The slab was cut from the bulk crystal, with 7 atomic layers and an H-capped back. The lowest 2 layers and their H are held. The p(2×2) buckling stands in for the real face's closely related c(4×2). The modified layer is the lowest of 15,369 structures that a search on learned potentials tried, of which r²SCAN+rVV10 in our DFT code relaxed and ranked the best. It needn't be the form that a plasma leaves. For this impact it was repeated sideways, to 2 times the area. The cell is Si₁₁₂F₃₂H₃₂, over 236 Å², and 10.9 Å thick. Here only 64 atoms count as its back, and the rest are free. Before the impact, as judged by distance, 32 of the cell's 32 F atoms are already bonded to the host (as 4 SiF, 8 SiF₂ and 4 SiF₃).", "known_errors": "This is one trajectory, and no yield or mean. The first collision changes smoothly with the aim and the energy, but what leaves and what damage stays can change wholly with a shift of a few tenths of an Å, as a real surface's vibrations would bring. The surface is undamaged, where one under a plasma is soon disordered. The electrons stay in their ground state, so an ion's neutralisation energy and any heating of the electrons are left out. The usual cells' sizes and frictions were tested with the learned potential NEP89 and a ZBL repulsion, on 780 impacts of Ar at 25 to 75 eV on 13 surfaces, against cells of about 800 to 1,500 atoms, which for the amorphous ones were wider but no deeper. The projectile's fate was the same in 97%, and the energy that it kept differed by a mean 0.4% of the impact's. Where either cell lost an atom off its top, both lost as many in about 70%. The counts of broken bonds differed by 28% of their mean. This sort of impact hasn't been checked against measurements.", "depths": "Depths count down from the host's top, which is the highest atom of its own elements in the slab at rest, outside any loose molecule, and are negative above that. Bonds are judged by distance.", "first_atoms_near_the_line_of_flight_in_r²SCAN": [{"atom": "F", "depth_Å": -0.95, "off_the_line_by_Å": 1.42, "bonded_to": "1 Si", "its_shortest_bond_Å": 1.57, "Bader_charge_e": -0.82}, {"atom": "F", "depth_Å": -0.35, "off_the_line_by_Å": 1.69, "bonded_to": "1 Si", "its_shortest_bond_Å": 1.59, "Bader_charge_e": -0.83}, {"atom": "F", "depth_Å": -0.37, "off_the_line_by_Å": 0.74, "bonded_to": "1 Si", "its_shortest_bond_Å": 1.59, "Bader_charge_e": -0.83}, {"atom": "F", "depth_Å": -0.53, "off_the_line_by_Å": 0.4, "bonded_to": "1 Si", "its_shortest_bond_Å": 1.59, "Bader_charge_e": -0.83}], "outcome_in_r²SCAN": "The Ar is reflected, and keeps 45.16 eV (90.3% of its energy). Nothing else leaves within 212 fs. No bond is left broken or new.", "the_trajectory_in_r²SCAN": {"fs": 212, "steps": 198, "the_projectile's_greatest_depth_Å": -2.39, "its_closest_approaches_Å": {"F": 1.79, "Si": 2.66}, "what_came_clear": [{"what": "Ar", "through": "the top", "clear_after_fs": 152, "kinetic_energy_far_away_eV": 45.16, "degrees_from_the_normal": 82, "turned_by_degrees": 23, "cost_of_the_rest_of_its_way_when_taken_out_eV": 0.01}], "greatest_kinetic_energy_of_one_of_the_slab's_atoms_eV": {"Si": {"in_the_trajectory": 0.55, "from_a_head-on_collision_of_two_free_atoms": 48.48}, "F": {"in_the_trajectory": 3.55, "from_a_head-on_collision_of_two_free_atoms": 43.68}}, "where_the_energy_is_at_the_end_eV": {"the_motion_of_all_that_left": 45.16, "the_motion_of_all_that_stayed": 2.52, "potential_energy": 1.94, "taken_up_by_friction": 0.65, "lost_by_the_total's_error": -0.27}, "some_steps": {"columns": ["fs", "the projectile's depth, Å", "its kinetic energy, eV", "its nearest atom, Å", "the slab's kinetic energy, eV", "the potential energy, eV"], "rows": [[0.8, -3.81, 50.02, "F 3.31", 0.0, -0.02], [5.0, -3.64, 50.03, "F 3.26", 0.0, -0.03], [9.2, -3.47, 50.0, "F 2.91", 0.0, 0.0], [13.4, -3.3, 49.8, "F 2.51", 0.0, 0.21], [17.6, -3.14, 49.32, "F 2.23", 0.02, 0.67], [21.8, -2.99, 49.0, "F 2.16", 0.11, 0.91], [26.0, -2.85, 49.27, "F 2.30", 0.19, 0.55], [30.2, -2.72, 49.45, "F 2.60", 0.2, 0.37], [40.5, -2.45, 44.69, "F 1.79", 1.18, 4.16], [56.5, -2.42, 44.86, "F 2.36", 3.35, 1.81], [87.4, -2.78, 44.71, "F 2.35", 2.01, 3.32], [118.2, -3.38, 45.11, "F 3.11", 2.11, 2.84], [149.1, -4.01, 45.17, "F 3.44", 1.87, 2.96], [191.4, null, null, null, 2.31, 2.33]]}}, "the_hardest_collision": {"about": "The step with the greatest force on the projectile, before anything had left. Its potential energy counts from the slab at rest and the projectile far away, and is a single point in each method on r²SCAN's structures. ", "fs": 40.5, "depth_Å": -2.45, "nearest_atom": "F", "distance_Å": 1.79, "r²SCAN_force_eV_per_Å": 14.2, "the_projectile's_kinetic_energy_eV": 44.69, "potential_energy_eV": {"r²SCAN": 4.16, "r²SCAN+rVV10": 4.06, "PBEsol": 3.92, "RPBE": 4.48, "HSE06": 4.17}, "the_methods'_spread": "0.56 eV, which is 1% of the impact's energy", "potential_energy_in_tests_eV": {"r²SCAN with more k-points": 4.16}}, "starting_structure": {"about": "36 atoms at and beneath the first contact, relaxed in r²SCAN. All places are in Cartesian Å, with x and y from the aim, and z from the host's top. The line of flight crosses x = y = 0 at z = 2.95.", "cell": [[10.872, 10.872, 0.0], [-10.872, 10.872, 0.0], [0.0, 0.0, 24.9]], "r²SCAN_gap_on_these_k-points_eV": 1.62, "atoms": ["F 0.38 0.60 0.98", "F -2.54 -1.67 0.95", "F 3.35 3.50 0.78", "F 3.62 0.01 0.70", "F 1.20 4.84 0.59", "F 1.09 -2.90 0.53", "F -4.49 2.67 0.50", "F -1.41 4.64 0.39", "F 4.21 -2.55 0.37", "F -4.62 -0.41 0.35", "F 6.26 -0.41 0.35", "Si 1.97 3.58 0.00", "Si 1.03 1.49 -0.19", "Si -3.22 -0.88 -0.23", "F -2.96 -4.29 -0.22", "Si 4.60 -3.96 -0.23", "F -2.40 0.46 -0.53", "F 3.19 -4.66 -0.55", "Si 3.11 0.36 -0.78", "F -0.44 -1.37 -0.81", "Si -1.97 5.48 -0.85", "Si 0.69 -2.52 -0.96", "Si 4.85 1.30 -2.12", "Si -0.44 -4.18 -2.14", "Si 2.34 -1.38 -2.16", "Si -3.13 4.01 -2.23", "Si -3.62 -1.88 -2.29", "Si 0.19 1.79 -2.35", "Si 1.89 3.54 -2.37", "Si -1.69 2.68 -3.48", "Si -1.81 -2.81 -3.51", "Si 3.74 -2.72 -3.51", "Si 1.02 -0.02 -3.59", "Si 3.64 2.65 -3.61", "Si -0.45 -1.38 -4.83", "Si 2.35 1.28 -5.00"]}, "run_times": ["r²SCAN relaxation in VASP (176 atoms): 3,871 s on 32 vCPUs (AMD EPYC).", "single points of a free atom or molecule in VASP, in several spin states (r²SCAN) (1 atoms): 32 s on 16 vCPUs (AMD EPYC).", "a leg of a r²SCAN trajectory in VASP, 2 runs (177 atoms): 5,611 to 7,286 s each on 32 vCPUs (AMD EPYC).", "single points in VASP (r²SCAN, r²SCAN+rVV10, PBEsol, RPBE), 2 runs (176 to 177 atoms): 375 to 600 s each on 32 vCPUs (AMD EPYC).", "single points of a free atom or molecule in VASP, in several spin states (r²SCAN, r²SCAN+rVV10, PBEsol, RPBE) (1 atoms): 54 s on 16 vCPUs (AMD EPYC).", "r²SCAN single point in VASP, with Bader's charges by critic2 (176 atoms): 1,008 s on 32 vCPUs (AMD EPYC).", "single points in VASP (r²SCAN, HSE06), 2 runs (176 to 177 atoms): 1,582 to 2,146 s each on 32 vCPUs (AMD EPYC).", "single points of a free atom or molecule in VASP, in several spin states (r²SCAN, HSE06) (1 atoms): 52 s on 16 vCPUs (AMD EPYC).", "single point in VASP (r²SCAN), 2 runs (176 to 177 atoms): 701 to 905 s each on 32 vCPUs (AMD EPYC)."]}